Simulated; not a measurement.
{"formula": "AuCr2Te4", "space_group": "Fd-3m", "property": "magnetic ground state among collinear orders", "method": {"name": "r²SCAN+rVV10", "program": "dft", "known_error": "On metals of V to Ni other than oxides and halides in our tests, it told rightly whether a magnet has a net moment or is an antiferromagnet in 82 of 96, made strong magnets' net moments 14% too large on average, and gave moments to 13 of 22 that have no magnetic order. Its competing phases and elements may have used any of our builds. Put on one zero, their energies agreed within 0.13 meV per atom in nine of ten, but about one magnetic run in fifty ended in another state."}, "notes": ["The moments are spins alone, and a site's is that within a sphere whose radius is about 0.4 of its atom's shortest bond.", "The values with spin–orbit coupling rest on a further run, with no atom moved and the spins started along c. All the others leave it out.", "The polarisation is averaged over about 0.1 eV.", "Moments that are too large can reverse the polarisation's sign, as they do in iron.", "In our tests, without rVV10, r²SCAN made most magnetic metals' net moments too large, a few by over half. A weak moment can be several times too large, and even a large one may not be real."], "caution": "Some of these results are doubtful; see the notes after them.", "structure": {"origin_choice": 2, "cell": {"a": 11.365}, "sites": [["Au", "8a", 0.125, 0.125, 0.125], ["Cr", "16d", 0.5, 0.5, 0.5], ["Te", "32e", 0.261, 0.261, 0.261]], "relaxed_in": "r²SCAN+rVV10", "starting_structure": "a guess, made by putting other elements into another crystal's structure, and relaxing or resizing it with learned potentials"}, "values": {"magnetic_order": "ferromagnetic", "kind_of_order_is_decided_in_this_method": true, "net_moment_μB_per_formula_unit": 5.65, "magnetisation_T": 0.36, "site_moments_μB": {"Au": -0.07, "Cr": 3.1, "Te": -0.16}, "spin_polarisation_at_fermi_level_percent": 25, "with_spin_orbit": {"sizes_of_spin_moments_μB": {"Cr": 3.1, "Te": 0.15}, "net_spin_moment_μB_per_formula_unit": 5.7}, "without_it_on_the_same_k_points": {"sizes_of_spin_moments_μB": {"Cr": 3.1, "Te": 0.15}, "net_spin_moment_μB_per_formula_unit": 5.68}, "list_of_orders": [{"order": "parallel spins", "energy_meV_per_magnetic_atom": 0}, {"order": "spins opposed in 1/4 of the Cr–Cr pairs at 4.02 Å and half at 6.96 Å", "energy_meV_per_magnetic_atom": 31}, {"order": "spins opposed in 1/3 of the Cr–Cr pairs at 4.02 Å and 2/3 at 6.96 Å", "energy_meV_per_magnetic_atom": 49}, {"order": "spins opposed in 2/3 of the Cr–Cr pairs at 4.02 Å and 1/3 at 6.96 Å", "energy_meV_per_magnetic_atom": 91}]}, "ground_state": {"method": "r²SCAN+rVV10", "program": "dft", "energy_above_hull_meV_per_atom": 0}, "notes_on_the_results": {"notes": ["By their coarse meshes of k-points, the list's energies can be several meV off.", "This is the lowest state found from five collinear starts. The list's distances and energies, per Cr, are from rougher runs with fewer k-points, on the structure relaxed from parallel spins. With the two compared states relaxed and with the full k-points, the best other state lies 33 meV per Cr higher. The list leaves out further states, from +100 up."]}}